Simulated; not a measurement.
{"property": "energy of slip along a plane", "host": "WSi2", "host_structure": "C11b", "slip": "slip by 1/2[1 -1 1] on (1 1 0)", "condition": "+3% of normal strain", "series": ["The slip by 1/2[1 -1 1] on (1 1 0) in C11b WSi2, by normal strain"], "definition": "It's the generalised stacking-fault energy: the excess over the perfect crystal, for each unit of area, as the crystal above a plane slips on that below. Its highest value is the unstable fault energy, and isn't a dislocation's Peierls barrier. On the straight path the atoms and the cell relax only along the normal. Its second half mirrors its first. On the free path they also relax sideways, at right angles to the vector. No atom relaxes along the vector, and the plane keeps its smallest cell, so a lower route may exist. Where the plane has unlike gaps between its layers of atoms, the curve is for one of them, which the structure shows. The strain lies along the normal, with the plane's lattice held. Every functional's energy is at r²SCAN's constant normal stress, and counts the work done against that, which is most of the strain's effect, so their agreement on it says little.", "method": "r²SCAN, with plane waves and PAW, in a leaning periodic cell of 27 atoms with no vacuum, and one slip plane in its 21 Å. The learned potential PET-MAD mapped 187 shifts, up to 1.6 Å to either side of the straight path, in the unstrained neutral crystal. Its lowest route gave the free path's starts. The plane waves faded out smoothly about a cutoff of 330 eV, with Gaussian smearing of 0.2 eV, and energies are taken to zero width. It was relaxed on 7×7×2 k-points, and its energy is on 13×13×2. The DFT code's search for lower electronic states ran on each final structure, and included magnetic ones. PBEsol, RPBE and LDA repeated the highest points as single points on r²SCAN's structures, at 330, 330 and 330 eV. The structures were scaled by 0.999 for PBEsol, 1.011 for RPBE and 0.993 for LDA, which brings the pure host to that functional's own volume. There is no spin–orbit coupling, and no vibration or temperature. Neighbours are listed out to 3.15 Å, or to 1.22 times the nearest one's distance if that is more.", "known_errors": "The energy of slip hasn't been checked against measurements. Cells half as long again moved six curves' tops by 0.3% on average. A search on a wider grid, with about four times the points, found no lower unbroken path for any of 20 curves drawn at random. The effect of strain or of carriers hasn't been checked against measurements.", "geometry_r2SCAN": {"vector_in_the_printed_cells_ang": [-2.23, -3.925, 0.0], "its_length_ang": 4.514, "gap_between_the_atomic_planes_ang": 2.339}, "straight_path": {"highest_energy_mJ_per_m2": {"r2SCAN": 2031, "PBEsol": 1986, "RPBE": 1660, "LDA": 2011}, "agreement": "The methods agree on the sign. They span 371, or 19% of their mean size.", "its_share_of_the_vector": 0.25, "steepest_slope_r2SCAN_GPa": 27.18, "curve_r2SCAN": {"share_of_the_vector": [0.062, 0.125, 0.188, 0.25, 0.312, 0.375, 0.438, 0.5], "energy_mJ_per_m2": [269, 932, 1666, 2031, 1934, 1485, 860, 596], "restoring_stress_GPa": [18.1, 26.72, 22.75, 0.62, -7.47, -22.85, -17.72, 0.0], "expansion_along_the_normal_ang": [0.03, 0.11, 0.26, 0.77, 0.65, 0.18, 0.03, -0.02], "shortest_distance_across_the_plane_ang": ["Si–W 2.59", "W–Si 2.59", "Si–W 2.63", "Si–W 2.61", "Si–W 2.62", "W–Si 2.60", "W–Si 2.59", "Si–Si 2.65"]}, "at_the_highest_point_r2SCAN": {"on_the_coarser_mesh_mJ_per_m2": 2027, "nearest_inequivalent_atoms": [{"element": "Si", "height_ang": -2.03, "neighbours_ang": "1 Si at 2.529, 1 W at 2.599, 2 W at 2.612, 1 W at 2.619, 1 Si at 2.682, 2 Si at 2.740, 2 Si at 3.119", "bader_charge_e": -0.06}, {"element": "W", "height_ang": -1.9, "neighbours_ang": "1 Si at 2.602, 4 Si at 2.611, 1 Si at 2.619, 2 Si at 2.686, 1 Si at 2.693", "bader_charge_e": 0.12}, {"element": "Si", "height_ang": -1.26, "neighbours_ang": "1 W at 2.609, 1 Si at 2.682, 2 W at 2.686, 1 W at 2.693, 2 Si at 2.740, 1 Si at 3.003, 1 Si at 3.035", "bader_charge_e": -0.02}, {"element": "Si", "height_ang": 0.63, "neighbours_ang": "1 W at 2.609, 1 Si at 2.682, 2 W at 2.686, 1 W at 2.693, 2 Si at 2.740, 1 Si at 3.003, 1 Si at 3.035", "bader_charge_e": -0.02}, {"element": "W", "height_ang": 1.26, "neighbours_ang": "1 Si at 2.602, 4 Si at 2.611, 1 Si at 2.619, 2 Si at 2.686, 1 Si at 2.693", "bader_charge_e": 0.12}, {"element": "Si", "height_ang": 1.39, "neighbours_ang": "1 Si at 2.529, 1 W at 2.599, 2 W at 2.612, 1 W at 2.619, 1 Si at 2.682, 2 Si at 2.740, 2 Si at 3.119", "bader_charge_e": -0.06}], "cell_ang": [[4.514, 0.0, 0.0], [2.23, 3.925, 0.0], [-1.7, 0.981, 21.823]], "atoms_ang": ["W 3.372 1.963 0.742", "Si 1.111 0.647 0.762", "Si 5.633 3.278 0.764", "W 2.230 3.925 3.063", "Si 4.484 2.609 3.132", "Si 2.261 1.316 3.083", "W 3.372 1.963 5.364", "Si 1.111 0.647 5.484", "Si 5.633 3.278 5.471", "W 2.230 3.925 7.746", "Si 4.484 2.609 7.622", "Si 2.261 1.316 8.384", "W 2.815 0.981 10.912", "Si 2.784 3.591 10.274", "Si 0.561 2.297 11.036", "W 1.673 2.944 13.294", "Si 3.926 1.628 13.187", "Si 3.933 4.260 13.174", "W 2.815 0.981 15.595", "Si 2.784 3.591 15.576", "Si 0.561 2.297 15.527", "W 1.673 2.944 17.916", "Si -0.588 1.628 17.894", "Si 3.933 4.260 17.896", "W 2.815 0.981 20.241", "Si 2.784 3.591 20.235", "Si 0.561 2.297 20.246"]}}, "free_path": {"highest_energy_mJ_per_m2": {"r2SCAN": 1855, "PBEsol": 1770, "RPBE": 1501, "LDA": 1801}, "agreement": "The methods agree on the sign. They span 354, or 20% of their mean size.", "its_share_of_the_vector": 0.25, "curve_r2SCAN": {"share_of_the_vector": [0.062, 0.125, 0.188, 0.25, 0.312, 0.375, 0.438, 0.5, 0.562, 0.625, 0.688, 0.75, 0.812, 0.875, 0.938], "energy_mJ_per_m2": [266, 920, 1605, 1855, 1808, 1464, 849, 588, 849, 1464, 1808, 1855, 1605, 920, 266], "restoring_stress_GPa": [17.9, 26.25, 17.18, 0.93, -4.16, -21.42, -17.6, 0.0, 17.61, 21.45, 4.16, -0.94, -17.2, -26.27, -17.91], "expansion_along_the_normal_ang": [0.03, 0.1, 0.25, 0.64, 0.59, 0.17, 0.02, -0.03, 0.02, 0.17, 0.59, 0.64, 0.25, 0.1, 0.03], "move_to_the_side_ang": [0.03, 0.06, 0.24, 0.29, 0.27, 0.08, 0.01, 0.0, -0.01, -0.08, -0.27, -0.29, -0.24, -0.06, -0.03], "shortest_distance_across_the_plane_ang": ["Si–W 2.60", "Si–W 2.60", "W–Si 2.66", "W–Si 2.63", "W–Si 2.64", "W–Si 2.61", "Si–W 2.59", "Si–Si 2.64", "W–Si 2.59", "Si–W 2.61", "Si–W 2.64", "Si–W 2.63", "Si–W 2.66", "Si–W 2.60", "W–Si 2.60"]}, "at_the_highest_point_r2SCAN": {"on_the_coarser_mesh_mJ_per_m2": 1859, "nearest_inequivalent_atoms": [{"element": "Si", "height_ang": -1.95, "neighbours_ang": "1 Si at 2.539, 1 W at 2.585, 1 W at 2.610, 2 W at 2.617, 1 Si at 2.658, 1 Si at 2.716, 1 Si at 2.758, 1 Si at 3.031, 1 Si at 3.092, 1 Si at 3.142", "bader_charge_e": -0.03}, {"element": "W", "height_ang": -1.82, "neighbours_ang": "1 Si at 2.603, 2 Si at 2.611, 2 Si at 2.617, 1 Si at 2.633, 1 Si at 2.644, 1 Si at 2.695, 1 Si at 2.701", "bader_charge_e": 0.12}, {"element": "Si", "height_ang": -1.22, "neighbours_ang": "1 W at 2.635, 1 W at 2.644, 1 Si at 2.658, 1 W at 2.695, 1 W at 2.701, 1 Si at 2.716, 1 Si at 2.758, 1 Si at 2.916, 1 Si at 2.948, 1 Si at 3.036, 1 Si at 3.152", "bader_charge_e": -0.04}, {"element": "Si", "height_ang": 0.62, "neighbours_ang": "1 W at 2.633, 1 W at 2.646, 1 Si at 2.660, 1 W at 2.695, 1 W at 2.701, 1 Si at 2.718, 1 Si at 2.757, 1 Si at 2.916, 1 Si at 2.948, 1 Si at 3.031, 1 Si at 3.155", "bader_charge_e": -0.04}, {"element": "W", "height_ang": 1.22, "neighbours_ang": "1 Si at 2.603, 2 Si at 2.611, 2 Si at 2.617, 1 Si at 2.635, 1 Si at 2.646, 1 Si at 2.695, 1 Si at 2.701", "bader_charge_e": 0.12}, {"element": "Si", "height_ang": 1.35, "neighbours_ang": "1 Si at 2.539, 1 W at 2.585, 1 W at 2.610, 2 W at 2.617, 1 Si at 2.660, 1 Si at 2.718, 1 Si at 2.757, 1 Si at 3.036, 1 Si at 3.091, 1 Si at 3.143", "bader_charge_e": -0.03}], "cell_ang": [[4.514, 0.0, 0.0], [2.23, 3.925, 0.0], [-1.447, 0.838, 21.691]], "atoms_ang": ["W 3.537 1.869 0.945", "Si 1.278 0.552 0.964", "Si 5.795 3.186 0.966", "W 2.397 3.831 3.267", "Si 4.651 2.514 3.332", "Si 2.422 1.224 3.285", "W 3.535 1.870 5.567", "Si 1.278 0.552 5.685", "Si 5.799 3.184 5.669", "W 2.357 3.853 7.945", "Si 4.615 2.534 7.820", "Si 2.418 1.227 8.545", "W 3.274 0.721 10.985", "Si 3.214 3.346 10.382", "Si 1.015 2.039 11.111", "W 2.095 2.704 13.364", "Si -0.169 1.390 13.261", "Si 4.352 4.022 13.246", "W 3.233 0.743 15.664", "Si 3.208 3.350 15.646", "Si 0.979 2.060 15.599", "W 2.093 2.705 17.987", "Si -0.165 1.388 17.965", "Si 4.352 4.022 17.967", "W 3.234 0.743 20.311", "Si 3.205 3.351 20.306", "Si 0.978 2.060 20.317"]}}, "perfect_crystal_r2SCAN": {"space_group": "I4/mmm (139)", "unstrained_cell_to_which_the_indices_refer": {"a_ang": 3.211, "b_ang": 3.211, "c_ang": 7.804, "alpha": 90.0, "beta": 90.0, "gamma": 90.0}, "bulk_modulus_at_fixed_shape_and_sites_GPa": 237, "stress_xx_yy_zz_GPa_tension_positive": [2.3, 2.0, 13.4], "atoms": [{"element": "W", "neighbours_ang": "4 Si at 2.610, 2 Si at 2.616, 4 Si at 2.669", "bader_charge_e": 0.12}, {"element": "Si", "neighbours_ang": "1 Si at 2.572, 2 W at 2.610, 1 W at 2.616, 2 Si at 2.632, 2 W at 2.669, 2 Si at 2.691", "bader_charge_e": -0.06}]}, "run_times": ["r²SCAN relaxation of the perfect crystal, in the DFT code (3 atoms): 45 s on 8 vCPUs (AMD EPYC).", "a search of paths of slip on the learned potential PET-MAD (18 atoms): 38 s on 16 vCPUs (Intel Xeon).", "r²SCAN single points of the perfect crystal, in the DFT code (27 atoms): 353 s on 8 vCPUs (AMD EPYC).", "r²SCAN relaxations and single points along a slip, in the DFT code, 24 runs (27 atoms): 113 to 1,909 s each on 16 vCPUs (AMD EPYC, AMD EPYC 9755, AMD EPYC 9R45, Intel Xeon, Intel Xeon 6975P-C).", "PBEsol search for the perfect crystal's volume, in the DFT code (3 atoms): 11 s on 8 vCPUs (AMD EPYC).", "PBEsol single points on r²SCAN's structures, in the DFT code (27 atoms): 237 s on 16 vCPUs (Intel Xeon 6975P-C).", "RPBE search for the perfect crystal's volume, in the DFT code (3 atoms): 21 s on 8 vCPUs (AMD EPYC).", "RPBE single points on r²SCAN's structures, in the DFT code (27 atoms): 286 s on 16 vCPUs (Intel Xeon 6975P-C).", "LDA search for the perfect crystal's volume, in the DFT code (3 atoms): 15 s on 8 vCPUs (AMD EPYC).", "LDA single points on r²SCAN's structures, in the DFT code (27 atoms): 241 s on 16 vCPUs (Intel Xeon 6975P-C)."]}